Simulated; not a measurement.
{"property": "segregation of a dopant, solute or vacancy to a planar fault", "host": "HfN", "host_structure": "rock-salt", "fault": "coherent twin boundary through the cations on (1 1 1)", "guest": "Al on a site of Hf", "series": ["Guests on sites of Hf at the coherent twin boundary through the cations on (1 1 1) in rock-salt HfN"], "definition": "A segregation energy is that of the cell with the guest at a site, less that with it at the reference, 7.9 Å from the fault's middle. A negative one means that the fault binds the guest. The crystal is mirrored across the boundary.", "method": "r²SCAN, with plane waves and PAW, in a fixed periodic cell of 252 sites, in which the faults lie 18 Å apart and the guest 9.6 Å from its images. The learned potential PET-MAD, which knows no charge, relaxed 12 starts, with the guest or its neighbours pushed off each site. r²SCAN relaxed every atom, from each ideal site, keeping each start's symmetry. The plane waves faded out smoothly about a cutoff of 510 eV, with Gaussian smearing of 0.2 eV, and energies are taken to zero width. It was relaxed on 3×3×1 k-points, and its energy is on 8×8×2. The DFT code's search for lower electronic states ran on each final structure, on the coarser mesh, and included magnetic ones. PBEsol and RPBE repeated the main sites as single points on r²SCAN's structures, at 480 and 480 eV. The structures were scaled by 0.995 for PBEsol and 1.011 for RPBE, which brings the pure host to that functional's own volume. There is no spin–orbit coupling, and no vibration or temperature. Neighbours are listed out to 2.76 Å, or to 1.22 times the nearest one's distance if that is more. The guest was also pushed 0.3 Å and relaxed again, at the twin's own site along the normal and both ways in the plane, and at the farthest site along the normal.", "known_errors": "These segregation energies haven't been checked against measurements. Wider or longer cells, or denser k-meshes, moved the energies of ten substitutional solutes in nonmagnetic elemental metals by 0.005 eV (5%) on average, and at most by 0.02. Larger cells weren't tried in compounds. A search with three times the starts and no symmetry changed one of 13 cases drawn at random, none of them an interstitial, by over 0.01 eV. That was Ni in TiN, by 0.06, which can leave its site in several directions. A metal's expansion is an estimate, corrected by the finer mesh's stress and a guessed stiffness, and can differ by 0.05 Å from its relaxed structure's.", "segregation_energy_on_the_site_nearest_the_fault's_middle_eV": {"r2SCAN": 1.666, "PBEsol": 1.344, "RPBE": 1.371}, "agreement": "The methods agree on the sign. They span 0.322, or 22% of their mean size.", "lowest_site_near_the_fault": {"height_ang": -2.65, "segregation_energy_eV": {"r2SCAN": -0.134, "PBEsol": -0.108, "RPBE": -0.111}}, "sites": [{"height_ang": 0.0, "segregation_energy_eV": {"r2SCAN": 1.666, "PBEsol": 1.344, "RPBE": 1.371}, "r2SCAN": {"without_the_guest": {"neighbours_ang": "6 N at 2.313", "bader_charge_e": 1.76}, "neighbours_ang": "6 N at 2.242", "move_off_the_site_ang": 0.0, "bader_charge_e": 2.36, "segregation_on_the_coarser_mesh_eV": 1.618}}, {"height_ang": -2.65, "segregation_energy_eV": {"r2SCAN": -0.134, "PBEsol": -0.108, "RPBE": -0.111}, "r2SCAN": {"without_the_guest": {"neighbours_ang": "3 N at 2.235, 3 N at 2.255", "bader_charge_e": 2.11}, "neighbours_ang": "3 N at 2.072, 3 N at 2.165", "move_off_the_site_ang": 0.03, "bader_charge_e": 2.52, "segregation_on_the_coarser_mesh_eV": -0.117}}, {"height_ang": -5.28, "segregation_energy_eV": {"r2SCAN": 0.007}, "r2SCAN": {"without_the_guest": {"neighbours_ang": "3 N at 2.259, 3 N at 2.279", "bader_charge_e": 2.0}, "neighbours_ang": "3 N at 2.109, 3 N at 2.136", "move_off_the_site_ang": 0.01, "bader_charge_e": 2.52, "segregation_on_the_coarser_mesh_eV": -0.053}}, {"height_ang": -7.87, "role": "the reference", "stands_at_eV": 0.0, "r2SCAN": {"without_the_guest": {"neighbours_ang": "3 N at 2.257, 3 N at 2.265", "bader_charge_e": 2.03}, "neighbours_ang": "3 N at 2.112, 3 N at 2.121", "move_off_the_site_ang": 0.01, "bader_charge_e": 2.52}}], "change_in_the_fault's_energy_for_each_percent_of_those_sites_mJ_per_m2": {"about": "It's an estimate for dilute guests spread at random, with no segregation. One part sums the energies on the 3 atomic planes of Hf nearest the fault, and is uncertain by about 0.4, from the reference alone. The other is from the fault's own stress, as each per cent changes the lattice by −0.074%, taken as alike along all axes.", "r2SCAN": 20.7, "its_parts": {"from_the_sites": 25.3, "from_the_lattice": -4.6}}, "relaxation_volume_at_the_reference_from_the_cell's_pressure_r2SCAN_ang3": -5.2, "clean_fault_r2SCAN": {"energy_mJ_per_m2": -98.4, "expansion_along_the_normal_ang": 0.09, "volume_for_each_site_ang3": 11.64}, "perfect_crystal_r2SCAN": {"space_group": "Fm-3m (225)", "unstrained_cell_to_which_the_indices_refer": {"a_ang": 4.526, "b_ang": 4.526, "c_ang": 4.526, "alpha": 90.0, "beta": 90.0, "gamma": 90.0}, "bulk_modulus_at_fixed_shape_and_sites_GPa": 282}, "structures_r2SCAN": {"about": "The atoms are those nearest the guest, in Å from it, with z along the fault's normal.", "cell_ang": [[9.6, 0.0, 0.0], [-4.8, 8.314, 0.0], [0.0, 0.0, 36.737]], "at_a_height_of_0.0_ang": ["Al 0.000 0.000 0.000", "N -1.545 -0.892 -1.358", "N -1.545 -0.892 1.358", "N 0.000 1.784 -1.358", "N 0.000 1.784 1.358", "N 1.545 -0.892 -1.358", "N 1.545 -0.892 1.358", "Hf 1.589 2.772 0.000", "Hf -1.606 -2.762 0.000", "Hf 3.195 -0.010 0.000", "Hf 1.606 -2.762 0.000", "Hf -3.195 -0.010 0.000", "Hf -1.589 2.772 0.000", "Hf 1.591 0.919 -2.644", "Hf 1.591 0.919 2.644", "Hf 0.000 -1.837 -2.644", "Hf 0.000 -1.837 2.644", "Hf -1.591 0.919 -2.644", "Hf -1.591 0.919 2.644", "N 3.195 1.845 -1.382", "N 3.195 1.845 1.382", "N 0.000 -3.689 -1.382", "N 0.000 -3.689 1.382", "N -3.195 1.845 -1.382", "N -3.195 1.845 1.382", "N 0.000 0.000 -3.944", "N 0.000 0.000 3.944"], "at_the_reference": ["Al 0.000 0.000 0.000", "N 1.495 0.863 1.217", "N 0.000 -1.726 1.217", "N -1.495 0.863 1.217", "N -1.503 -0.868 -1.220", "N 0.000 1.735 -1.220", "N 1.503 -0.868 -1.220", "Hf -1.589 -0.918 2.605", "Hf 0.000 1.835 2.605", "Hf 1.589 -0.918 2.605", "Hf 1.597 0.922 -2.600", "Hf 0.000 -1.844 -2.600", "Hf -1.597 0.922 -2.600", "Hf 1.601 2.774 0.016", "Hf -1.602 -2.774 0.016", "Hf 3.203 -0.001 0.016", "Hf 1.602 -2.774 0.016", "Hf -3.203 -0.001 0.016", "Hf -1.601 2.774 0.016", "N 0.000 0.000 -3.885", "N 3.191 1.843 -1.291", "N 0.000 -3.685 -1.291", "N -3.191 1.843 -1.291", "N 3.192 -1.843 1.303", "N 0.000 3.686 1.303", "N -3.192 -1.843 1.303", "N 0.000 0.000 3.928"]}, "run_times": ["r²SCAN relaxation of the perfect crystal, in the DFT code (2 atoms): 21 s on 8 vCPUs (AMD EPYC).", "a search of a boundary's structures on the learned potential PET-MAD (28 atoms): 53 s on 16 vCPUs (AMD EPYC).", "r²SCAN relaxation of a fault, with single points of it and of the perfect crystal, in the DFT code (28 atoms): 845 s on 16 vCPUs (AMD EPYC).", "a search of a guest's sites and forms on the learned potential PET-MAD (252 atoms): 66 s on 16 vCPUs (AMD EPYC).", "r²SCAN runs of the wide cell without a guest, in the DFT code, 2 runs (252 atoms): 148 to 1,404 s each on 16 vCPUs (AMD EPYC).", "r²SCAN relaxation and single point of a guest at one site, in the DFT code, 8 runs (252 atoms): 2,365 to 3,642 s each on 32 vCPUs (AMD EPYC, Intel Xeon).", "PBEsol search for the perfect crystal's volume, in the DFT code (2 atoms): 9 s on 8 vCPUs (AMD EPYC).", "PBEsol single points on r²SCAN's structures, in the DFT code, 3 runs (252 atoms): 43 to 68 s each on one H100.", "RPBE search for the perfect crystal's volume, in the DFT code (2 atoms): 13 s on 8 vCPUs (AMD EPYC).", "RPBE single points on r²SCAN's structures, in the DFT code, 3 runs (252 atoms): 43 to 72 s each on one H100."]}